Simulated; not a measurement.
{"series": "Pairs of a vacancy of C with a defect on a site of C in 4H-SiC, at the charge 0", "what_changes": "the partner", "about": "These values are gathered from the members' own records, and the series may have further members that aren't given here. A pair of members is compared in the methods that have both. The methods disagree on it if two put it in opposite orders, each by more than any stated margin, and it's otherwise too close to tell if one is within that margin. Signs are counted likewise. A percentage is null where the mean size is within the margin. Agreement between methods doesn't show that they're right.", "quantities": [{"quantity": "the relaxation volume, in Å³", "methods_and_checks": ["Plane-wave PAW DFT, from supercells' stresses, with each method on its own lattice. Against measurements, and as a share of their mean size, HSE06 missed the volumes of 12 dopants in Si, Ge, GaAs and diamond by 20% on average, the pressure shifts of 16 levels in Si, Ge, GaAs and InP by 19%, and the traceless dipoles of 6 defects in Si and diamond by 26%, with every clear sign right. Most of those levels' shifts are largely the band's own. No other host was checked, and so no oxide or nitride."], "members": [{"member": "B on a site of C", "HSE06": 3.2, "DD-r²SCAN": 3.5, "r²SCAN": 3.6}, {"member": "F on a site of C", "HSE06": 3.9, "DD-r²SCAN": 4.2, "r²SCAN": 4.4}, {"member": "N on a site of C", "HSE06": -2.8, "DD-r²SCAN": -2.6, "r²SCAN": -2.5}, {"member": "O on a site of C", "HSE06": -1.7, "DD-r²SCAN": -1.5, "r²SCAN": -1.3}, {"member": "S on a site of C", "HSE06": 7.9, "DD-r²SCAN": 8.4, "r²SCAN": 8.6}, {"member": "Si on a site of C", "HSE06": 12.3, "DD-r²SCAN": 12.8, "r²SCAN": 13.0}, {"member": "a vacancy of C", "HSE06": -2.4, "DD-r²SCAN": -1.8, "r²SCAN": -1.7}], "agreement": {"margin": 0.7, "all methods": {"on_each_member's_sign": {"agree": 7, "disagree": 0}, "on_each_pair's_order": {"agree": 18, "disagree": 0, "too_close_to_tell": 3}}, "DD-r²SCAN against HSE06": {"on_each_member's_sign": {"agree": 7, "disagree": 0}, "on_each_pair's_order": {"agree": 18, "disagree": 0, "too_close_to_tell": 3}, "mean_difference": 0.371, "mean_absolute_difference_as_percent_of_the_mean_size": 7.6, "mean_absolute_difference_in_changes_between_members_as_percent_of_their_mean_size": 2.8}, "r²SCAN against HSE06": {"on_each_member's_sign": {"agree": 7, "disagree": 0}, "on_each_pair's_order": {"agree": 18, "disagree": 0, "too_close_to_tell": 3}, "mean_difference": 0.529, "mean_absolute_difference_as_percent_of_the_mean_size": 10.8, "mean_absolute_difference_in_changes_between_members_as_percent_of_their_mean_size": 2.9}}}]}